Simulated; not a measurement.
{"material": "P-62m Pd₂Ge(10-10) on P6₃mc ZnO(10-10)", "family": "metals on semiconductors and insulators", "design": {"substrate": "ZnO", "film": "Pd2Ge", "fit": 1}, "method": "One abrupt interface between two stoichiometric slabs in vacuum, at 0 K, with the film strained to the substrate. Indices are on the axes of each space group's standard setting. Each crystal was relaxed beforehand in r²SCAN+rVV10 in VASP. The learned potential PET-MAD ranked its faces and endings, and with D3 chose the arrangement, and but for magnetic metals and some other magnets set the film's thinning and inner displacements and each slab's far face, which DFT holds as they are. r²SCAN+rVV10 in our DFT code (PAW, 480 eV, dipole correction) relaxed up to 6 Å on each side of the interface, and the same atoms of each slab alone, for up to three pairs of endings. The values are those of the pair whose joined cell has the lowest energy in that DFT, once their unlike far faces are allowed for. The joined cells have the same atoms, and what one far face costs more than another is taken from single points of the same method, on slabs as wide as one repeat of the ending, which have those far faces, as the potential relaxed them, under the same top. Band edges are those of the unstrained bulk crystals in HSE06, plus any spin–orbit shift, lined up by the atoms' potentials in each slab's middle, and followed to the interface along any field there. The spin–orbit shifts of ZnO are from r²SCAN in VASP.", "check_against_measurements": {"summary": "The barriers were compared with published measurements on 249 pairs, whatever face was measured and with a pair's two barriers related by its measured gap, and were 0.45 eV off for electrons and 0.53 for holes (root mean square), with the largest misses on wide gaps. Their differences between two substrates under one metal beat predicting none, though for electrons only narrowly without the gaps of over 5 eV, but those between two metals on one substrate didn't: they were 0.44 eV off against 0.38, though 70% of those measured at 0.2 eV or more had the right sign. The works were compared with those of 62 pairs, mostly from liquid drops on ceramics or glass and then raised by 28% (the median by which the solid metals' calculated surface energies exceed their liquids' measured surface tensions), and were 0.76 J/m² too high on average, most of all on nitrides, SiC and diamond, and their differences were worse than predicting none (1.04 against 0.54 J/m²). The dipole is unchecked. Where two metals' barriers were calculated to differ by 0.65 eV or more, the measured difference was typically a third of that, so a ranking of metals is the calculation's, and may not hold in real contacts. The 25 electron barriers that were calculated at 0.6 eV or less, with 1.5 eV or more for holes, were 0.5 eV too low on average. About a fifth of the library was added after this comparison: most of its magnets, ordered alloys and semimetals, every crystal of over 24 atoms, and those with Pr, Nd or a noble gas. Eleven electron barriers with those metals, seven of them Cr's, were then 0.77 eV off, or 0.43 without Cr on BN, which was 2.2 eV too low. Three more were stopped unfinished.", "properties": {"electron barrier": {"bar": "missed, with an error in a change of substrate of 0.63 eV, against a bar of 0.40 and 1.31 for predicting no change", "least_change_taken_as_resolved": "0.65 eV"}, "hole barrier": {"bar": "missed, with an error in a change of substrate of 0.80 eV, against a bar of 0.40 and 1.71 for predicting no change", "least_change_taken_as_resolved": "0.8 eV"}}, "failed": {"a barrier's change between two metals on one substrate": "an error of 0.44 eV, against a bar of 0.40 and 0.38 for predicting no change", "work of separation": "an error in a change of 1.04 J/m², against a bar of 0.45 and 0.54 for predicting no change"}}, "known_limit": "Against measurements of liquid metals on crystals with a gap, this method's works of separation did worse than predicting no change. They are those of ideal, clean faces, and can be many times the measured ones, above all on diamond, SiC and nitrides.", "warnings": ["Nothing tests how far the two crystals would react in time, or whether this interface could be grown. Other faces, endings or oxygen contents can give very different values."], "caution": "Some of these results are doubtful; see the notes after them.", "substrate": {"formula": "ZnO", "space_group": "P6_3mc", "lattice_lengths_A": [3.232, 3.232, 5.202], "face": "(10-10)", "cells_in_the_ending": 1, "outer_planes_before_relaxing": "ZnO, ZnO at 0.9 Å, ZnO at 2.8 Å", "on_the_relaxed_bare_face": "each element's outermost atom lies at a depth of 0.0 Å for O and 0.3 Å for Zn", "hse06_gap_eV": 2.52, "r2scan_rvv10_gap_without_spin_orbit_coupling_eV": 1.19, "spin_orbit_coupling_included": true, "bare_ionisation_energy_eV": 7.07, "bare_electron_affinity_eV": 4.55}, "film": {"formula": "Pd2Ge", "space_group": "P-62m", "lattice_lengths_A": [6.668, 6.668, 3.485], "face": "(10-10)", "cells_in_the_ending": 1, "outer_planes_before_relaxing": "Pd₂Ge, Pd at 1.5 Å, Ge at 1.9 Å, Pd at 2.3 Å", "on_the_relaxed_bare_face": "each element's outermost atom lies at a depth of 0.0 Å for Ge and 0.1 Å for Pd", "note": "The lattice lengths are the unstrained crystal's, and the bare levels the strained film's.", "bare_work_function_eV": 4.73}, "fit": "3 cells of Pd₂Ge(10-10) on 4 of ZnO(10-10), in 67.3 Å² and 182 atoms; the film is strained by −0.5% and −3.1% in the plane and +2.5% along its normal", "values": {"electron_barrier_eV": 0.22, "hole_barrier_eV": 2.3, "work_of_separation_J_per_m2": 1.43, "shortest_distance_across_A": 1.93, "interface_dipole_eV": -0.04}, "standard_errors": {"electron_barrier_eV": 0.2, "hole_barrier_eV": 0.2, "interface_dipole_eV": 0.2}, "definitions": {"electron_barrier_eV": "The substrate's conduction edge less the Fermi level.", "hole_barrier_eV": "The Fermi level less the substrate's valence edge.", "work_of_separation_J_per_m2": "The energy to part the interface into two relaxed slabs, with the film still strained.", "shortest_distance_across_A": "The shortest distance between an atom of the substrate and one of the film.", "interface_dipole_eV": "How far joining raises the film's levels against the substrate's, from where a common vacuum level puts them.", "standard_errors": "Rough allowances for tied endings, a field in a slab, charge in r²SCAN's bands or a semimetal's gap on the k-mesh. They aren't statistical, and leave out the method's own error."}, "search": ["the learned potential PET-MAD, with D3's dispersion, relaxed 30 placings of 3 pairs of endings, and has a work of separation of 1.53 J/m² for this one", "ZnO ends, before relaxing and in one cell of its face, in ZnO, ZnO at 0.9 Å, ZnO at 2.8 Å", "Pd₂Ge ends, before relaxing and in one cell of its face, in Pd₂Ge, Pd at 1.5 Å, Ge at 1.9 Å, Pd at 2.3 Å"], "other_endings": ["in the same DFT with Pd₂Ge ending in Pd, Ge at 0.3 Å, Pd at 0.7 Å, Pd₂Ge at 2.3 Å, which ranks 0.10 J/m² behind: electron barrier 0.21 eV, hole barrier 2.31 eV, dipole +0.06 eV and work of separation 1.40 J/m², with a bare work function of 4.82 eV for Pd₂Ge and Ge–O nearest across (its joined cell's furthest atom, of Pd, moved 0.73 Å; less sure, for charge in r²SCAN's own bands)", "in the same DFT with Pd₂Ge ending in Pd, Ge at 0.4 Å, Pd at 0.7 Å, Pd at 2.0 Å, which ranks 0.23 J/m² behind: electron barrier 0.19 eV, hole barrier 2.33 eV, dipole −0.07 eV and work of separation 1.47 J/m², with a bare work function of 4.66 eV for Pd₂Ge and Ge–O nearest across (its joined cell's furthest atom, of Pd, moved 0.75 Å; less sure, for charge in r²SCAN's own bands)"], "bonding": "shortest distance across 1.93 Å (Ge–O, the film's atom first); contacts within 1.17 times their covalent radii and 0.7 Å of both atoms' shortest: Ge–O 3.0 per nm² at 1.93–1.96 Å, Ge–Zn 1.5 per nm² at 2.47 Å, Pd–Zn 10.4 per nm² at 2.61–3.05 Å", "structure": {"cell_A": [[6.464, 0.0, 0.0], [0.0, 10.404, 0.0], [0.0, 0.0, 46.08]], "symbols": "Zn O Zn O Zn O Zn O Zn O Zn O Zn O Zn O Zn O Zn O Zn O Zn O Zn O Zn O Zn O Zn O Zn O Zn O Zn O Zn O Zn O Zn O Zn O Zn O Zn O Zn O Zn O Zn O Zn O Zn O Zn O Zn O Zn O Zn O Zn O Zn O Zn O Zn O Zn O Zn O Zn O Zn O Zn O Zn O Zn O Zn O Zn O Zn O Zn O Zn O Zn O Zn O Zn O Zn O Zn O Zn O Zn O Zn O Zn O Zn O Zn O Zn O Zn O Zn O Pd Ge Pd Pd Ge Pd Pd Pd Ge Pd Ge Pd Pd Ge Pd Pd Pd Ge Pd Ge Pd Pd Ge Pd Pd Pd Ge Pd Ge Pd Pd Ge Pd Pd Pd Ge Pd Ge Pd Pd Ge Pd Pd Pd Ge Pd Ge Pd Pd Ge Pd Pd Pd Ge", "substrate_atoms": 128, "positions_from_the_learned_potential_A": [[1.61, 10.23, 7.0], [1.61, 3.22, 6.68], [3.23, 2.61, 7.48], [3.23, 0.64, 7.61], [3.23, 10.4, 9.51], [3.23, 3.23, 9.43], [1.62, 2.62, 10.35], [1.61, 0.64, 10.38], [1.62, 0.0, 12.24], [1.62, 3.23, 12.24], [3.23, 2.6, 13.17], [3.23, 0.63, 13.17], [3.23, 0.0, 15.04], [3.23, 3.23, 15.04], [1.62, 2.6, 15.97], [1.62, 0.63, 15.97], [1.62, 0.0, 17.84], [1.62, 3.23, 17.84], [3.23, 2.6, 18.77], [3.23, 0.63, 18.77], [3.23, 0.0, 20.64], [3.23, 3.23, 20.64], [1.62, 2.6, 21.57], [1.62, 0.63, 21.57], [1.62, 0.01, 23.41], [1.61, 3.24, 23.43], [0.02, 2.62, 24.37], [0.0, 0.64, 24.34], [3.13, 0.03, 26.18], [3.21, 3.22, 26.23], [1.64, 2.62, 27.34], [1.6, 0.63, 27.2], [1.61, 5.03, 7.0], [1.61, 8.42, 6.68], [3.23, 7.81, 7.48], [3.23, 5.85, 7.61], [3.23, 5.19, 9.51], [3.23, 8.44, 9.43], [1.62, 7.83, 10.35], [1.61, 5.85, 10.38], [1.62, 5.2, 12.24], [1.62, 8.43, 12.24], [3.23, 7.8, 13.17], [3.23, 5.83, 13.17], [3.23, 5.2, 15.04], [3.23, 8.43, 15.04], [1.62, 7.8, 15.97], [1.62, 5.83, 15.97], [1.62, 5.2, 17.84], [1.62, 8.43, 17.84], [3.23, 7.8, 18.77], [3.23, 5.83, 18.77], [3.23, 5.2, 20.64], [3.23, 8.43, 20.64], [1.62, 7.8, 21.57], [1.62, 5.83, 21.57], [1.62, 5.21, 23.43], [1.6, 8.43, 23.42], [0.01, 7.77, 24.33], [6.46, 5.8, 24.4], [3.19, 5.21, 26.29], [3.15, 8.47, 26.1], [1.62, 7.87, 27.21], [1.62, 5.88, 27.19], [4.84, 10.23, 7.0], [4.84, 3.22, 6.68], [6.46, 2.61, 7.48], [6.46, 0.64, 7.61], [6.46, 10.4, 9.51], [6.46, 3.23, 9.43], [4.85, 2.62, 10.35], [4.85, 0.64, 10.38], [4.85, 0.0, 12.24], [4.85, 3.23, 12.24], [6.46, 2.6, 13.17], [6.46, 0.63, 13.17], [6.46, 0.0, 15.04], [6.46, 3.23, 15.04], [4.85, 2.6, 15.97], [4.85, 0.63, 15.97], [4.85, 0.0, 17.84], [4.85, 3.23, 17.84], [6.46, 2.6, 18.77], [6.46, 0.63, 18.77], [6.46, 0.0, 20.64], [6.46, 3.23, 20.64], [4.85, 2.6, 21.57], [4.85, 0.63, 21.57], [4.84, 0.0, 23.42], [4.86, 3.22, 23.45], [3.22, 2.63, 24.34], [3.23, 0.65, 24.35], [0.1, 0.0, 26.16], [0.03, 3.21, 26.27], [4.84, 2.57, 27.07], [4.86, 0.53, 27.09], [4.84, 5.03, 7.0], [4.84, 8.42, 6.68], [6.46, 7.81, 7.48], [6.46, 5.85, 7.61], [6.46, 5.19, 9.51], [6.46, 8.44, 9.43], [4.85, 7.83, 10.35], [4.85, 5.85, 10.38], [4.85, 5.2, 12.24], [4.85, 8.43, 12.24], [6.46, 7.8, 13.17], [6.46, 5.83, 13.17], [6.46, 5.2, 15.04], [6.46, 8.43, 15.04], [4.85, 7.8, 15.97], [4.85, 5.83, 15.97], [4.85, 5.2, 17.84], [4.85, 8.43, 17.84], [6.46, 7.8, 18.77], [6.46, 5.83, 18.77], [6.46, 5.2, 20.64], [6.46, 8.43, 20.64], [4.85, 7.8, 21.57], [4.85, 5.83, 21.57], [4.85, 5.2, 23.43], [4.85, 8.43, 23.44], [3.21, 7.76, 24.28], [3.24, 5.8, 24.4], [0.07, 5.19, 26.27], [0.01, 8.44, 26.2], [4.78, 7.96, 26.97], [4.89, 5.92, 27.17], [5.57, 4.71, 39.4], [1.52, 4.71, 39.03], [3.38, 2.97, 38.66], [0.27, 2.97, 37.44], [4.79, 4.71, 37.15], [2.39, 4.71, 36.67], [4.08, 2.97, 35.11], [6.27, 4.71, 35.15], [1.54, 2.97, 35.12], [2.36, 4.7, 33.54], [4.78, 4.76, 33.18], [0.15, 2.97, 32.78], [3.61, 2.98, 31.65], [1.59, 4.84, 31.23], [5.63, 4.88, 30.82], [0.93, 2.94, 29.83], [3.1, 4.57, 29.27], [4.96, 2.97, 29.48], [5.57, 8.17, 39.4], [1.52, 8.18, 39.03], [3.38, 6.44, 38.66], [0.27, 6.44, 37.44], [4.79, 8.18, 37.15], [2.39, 8.18, 36.67], [4.08, 6.44, 35.11], [6.27, 8.18, 35.15], [1.54, 6.44, 35.12], [2.37, 8.17, 33.53], [4.78, 8.15, 33.13], [0.22, 6.48, 32.87], [3.47, 6.49, 31.52], [1.59, 8.25, 31.12], [5.66, 8.22, 30.76], [0.98, 6.54, 29.4], [3.34, 8.27, 29.21], [4.87, 6.34, 29.05], [5.57, 1.24, 39.4], [1.52, 1.24, 39.03], [3.38, 9.91, 38.66], [0.27, 9.91, 37.44], [4.79, 1.24, 37.15], [2.39, 1.24, 36.67], [4.08, 9.91, 35.11], [6.27, 1.24, 35.15], [1.54, 9.91, 35.12], [2.35, 1.25, 33.54], [4.78, 1.22, 33.17], [0.18, 9.87, 32.9], [3.51, 9.87, 31.61], [1.55, 1.01, 31.22], [5.62, 0.99, 30.78], [0.97, 9.79, 29.16], [3.12, 1.3, 29.36], [4.95, 10.06, 28.83]], "relaxed_positions_A": [[1.61, 10.23, 7.0], [1.61, 3.22, 6.68], [3.23, 2.61, 7.48], [3.23, 0.64, 7.61], [3.23, 10.4, 9.51], [3.23, 3.23, 9.43], [1.62, 2.62, 10.35], [1.61, 0.64, 10.38], [1.62, 0.0, 12.24], [1.62, 3.23, 12.24], [3.23, 2.6, 13.17], [3.23, 0.63, 13.17], [3.23, 0.0, 15.04], [3.23, 3.23, 15.04], [1.62, 2.6, 15.97], [1.62, 0.63, 15.97], [1.62, 0.0, 17.84], [1.62, 3.23, 17.84], [3.23, 2.6, 18.77], [3.23, 0.63, 18.77], [3.23, 0.0, 20.64], [3.23, 3.23, 20.64], [1.62, 2.6, 21.57], [1.62, 0.63, 21.57], [1.62, 0.01, 23.42], [1.61, 3.24, 23.43], [0.01, 2.63, 24.39], [-0.0, 0.65, 24.33], [3.14, 0.05, 26.19], [3.2, 3.24, 26.24], [1.63, 2.63, 27.37], [1.6, 0.66, 27.18], [1.61, 5.03, 7.0], [1.61, 8.42, 6.68], [3.23, 7.81, 7.48], [3.23, 5.85, 7.61], [3.23, 5.19, 9.51], [3.23, 8.44, 9.43], [1.62, 7.83, 10.35], [1.61, 5.85, 10.38], [1.62, 5.2, 12.24], [1.62, 8.43, 12.24], [3.23, 7.8, 13.17], [3.23, 5.83, 13.17], [3.23, 5.2, 15.04], [3.23, 8.43, 15.04], [1.62, 7.8, 15.97], [1.62, 5.83, 15.97], [1.62, 5.2, 17.84], [1.62, 8.43, 17.84], [3.23, 7.8, 18.77], [3.23, 5.83, 18.77], [3.23, 5.2, 20.64], [3.23, 8.43, 20.64], [1.62, 7.8, 21.57], [1.62, 5.83, 21.57], [1.62, 5.21, 23.44], [1.59, 8.44, 23.41], [-0.0, 7.77, 24.35], [6.46, 5.81, 24.39], [3.2, 5.23, 26.31], [3.12, 8.49, 26.08], [1.6, 7.9, 27.22], [1.6, 5.93, 27.13], [4.84, 10.23, 7.0], [4.84, 3.22, 6.68], [6.46, 2.61, 7.48], [6.46, 0.64, 7.61], [6.46, 10.4, 9.51], [6.46, 3.23, 9.43], [4.85, 2.62, 10.35], [4.85, 0.64, 10.38], [4.85, 0.0, 12.24], [4.85, 3.23, 12.24], [6.46, 2.6, 13.17], [6.46, 0.63, 13.17], [6.46, 0.0, 15.04], [6.46, 3.23, 15.04], [4.85, 2.6, 15.97], [4.85, 0.63, 15.97], [4.85, 0.0, 17.84], [4.85, 3.23, 17.84], [6.46, 2.6, 18.77], [6.46, 0.63, 18.77], [6.46, 0.0, 20.64], [6.46, 3.23, 20.64], [4.85, 2.6, 21.57], [4.85, 0.63, 21.57], [4.84, 0.0, 23.43], [4.86, 3.22, 23.44], [3.22, 2.64, 24.36], [3.23, 0.66, 24.34], [0.09, 0.03, 26.17], [0.02, 3.22, 26.28], [4.83, 2.57, 27.08], [4.86, 0.54, 27.1], [4.84, 5.03, 7.0], [4.84, 8.42, 6.68], [6.46, 7.81, 7.48], [6.46, 5.85, 7.61], [6.46, 5.19, 9.51], [6.46, 8.44, 9.43], [4.85, 7.83, 10.35], [4.85, 5.85, 10.38], [4.85, 5.2, 12.24], [4.85, 8.43, 12.24], [6.46, 7.8, 13.17], [6.46, 5.83, 13.17], [6.46, 5.2, 15.04], [6.46, 8.43, 15.04], [4.85, 7.8, 15.97], [4.85, 5.83, 15.97], [4.85, 5.2, 17.84], [4.85, 8.43, 17.84], [6.46, 7.8, 18.77], [6.46, 5.83, 18.77], [6.46, 5.2, 20.64], [6.46, 8.43, 20.64], [4.85, 7.8, 21.57], [4.85, 5.83, 21.57], [4.85, 5.2, 23.44], [4.84, 8.43, 23.43], [3.2, 7.76, 24.28], [3.24, 5.8, 24.4], [0.05, 5.2, 26.28], [-0.02, 8.46, 26.19], [4.75, 8.0, 26.98], [4.89, 5.96, 27.16], [5.57, 4.7, 39.44], [1.53, 4.7, 39.07], [3.38, 2.96, 38.7], [0.28, 2.97, 37.48], [4.79, 4.7, 37.18], [2.4, 4.7, 36.71], [4.09, 2.96, 35.15], [6.27, 4.7, 35.19], [1.54, 2.97, 35.16], [2.35, 4.69, 33.57], [4.77, 4.76, 33.23], [0.15, 2.95, 32.8], [3.66, 2.96, 31.7], [1.62, 4.86, 31.24], [5.65, 4.88, 30.85], [0.94, 2.95, 29.87], [3.12, 4.56, 29.29], [4.98, 2.97, 29.51], [5.57, 8.17, 39.44], [1.53, 8.17, 39.07], [3.38, 6.43, 38.7], [0.28, 6.43, 37.48], [4.79, 8.17, 37.18], [2.4, 8.17, 36.71], [4.09, 6.43, 35.15], [6.27, 8.17, 35.19], [1.54, 6.43, 35.16], [2.38, 8.16, 33.56], [4.78, 8.16, 33.16], [0.2, 6.48, 32.9], [3.5, 6.5, 31.55], [1.6, 8.23, 31.14], [5.67, 8.21, 30.76], [1.0, 6.53, 29.39], [3.34, 8.25, 29.22], [4.9, 6.35, 29.06], [5.57, 1.23, 39.44], [1.53, 1.23, 39.07], [3.38, 9.9, 38.7], [0.28, 9.9, 37.48], [4.79, 1.23, 37.18], [2.4, 1.23, 36.71], [4.09, 9.9, 35.15], [6.27, 1.23, 35.19], [1.54, 9.9, 35.16], [2.35, 1.25, 33.57], [4.77, 1.17, 33.22], [0.21, 9.86, 32.91], [3.52, 9.86, 31.62], [1.59, 1.01, 31.24], [5.64, 0.99, 30.8], [0.98, 9.79, 29.19], [3.14, 1.32, 29.35], [4.96, 10.04, 28.84]], "largest_force_eV_per_A": 0.028}, "notes_on_the_results": {"warnings": ["The Fermi level has reached r²SCAN's own conduction band, whose carriers hold it back, so the barriers are less sure. The edges are read just behind the relaxed atoms.", "The comparison with measurements ranked the pairs of endings by their works of separation less the learned potential's costs of cutting their faces, and wasn't repeated with this ranking."]}, "run_times": ["structure search with the learned potential PET-MAD and D3 (182 atoms): 317 s on 16 vCPUs (AMD EPYC).", "r²SCAN+rVV10 potentials and edges of a bulk crystal in our DFT code (4 atoms): 4 s on 16 vCPUs (AMD EPYC).", "HSE06 band edges of a bulk crystal in our DFT code (4 atoms): 13 s on 16 vCPUs (Intel Xeon).", "r²SCAN+rVV10 relaxation of a slab in our DFT code, 7 runs (54 to 182 atoms): 58 to 798 s each on 16 vCPUs (Intel Xeon).", "r²SCAN+rVV10 single point of a slab in our DFT code, 3 runs (182 atoms): 390 to 751 s each on 60 vCPUs (Intel Xeon).", "r²SCAN+rVV10 single point of a slab in our DFT code, 4 runs (54 to 128 atoms): 101 to 242 s each on 16 vCPUs (Intel Xeon).", "r²SCAN+rVV10 single points of two or three slabs that differ in their far faces, for the ranking, in our DFT code, 2 runs (18 to 27 atoms): 121 to 128 s each on 16 vCPUs (Intel Xeon).", "HSE06 band edges of ZnO, at listed points and over the zone, in our DFT code (4 atoms): 9 s on 16 vCPUs (AMD EPYC)."]}